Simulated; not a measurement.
{"material": "Pm-3n Mo₃Ge(111) on P-3m1 Pd₃P₂S₈(0001)", "family": "metals on semiconductors and insulators", "design": {"substrate": "Pd3P2S8", "film": "Mo3Ge", "fit": 1}, "method": "One abrupt interface between two stoichiometric slabs in vacuum, at 0 K, with the film strained to the substrate. Indices are on the axes of each space group's standard setting. Each crystal was relaxed beforehand in r²SCAN+rVV10 in VASP. The learned potential PET-MAD ranked its faces and endings, and with D3 chose the arrangement, and but for magnetic metals and some other magnets set the film's thinning and inner displacements and each slab's far face, which DFT holds as they are. r²SCAN+rVV10 in our DFT code (PAW, 480 eV, dipole correction) relaxed up to 6 Å on each side of the interface, and the same atoms of each slab alone, for up to three pairs of endings. The values are those of the pair with the highest work of separation less the cost of its two cuts, which is the potential's less what the bare slabs gain in DFT. Band edges are those of the unstrained bulk crystals in HSE06, plus any spin–orbit shift from r²SCAN in VASP, lined up by the atoms' potentials in each slab's middle, and followed to the interface along any field there.", "check_against_measurements": {"summary": "The barriers were compared with published measurements on 249 pairs, whatever face was measured and with a pair's two barriers related by its measured gap, and were 0.45 eV off for electrons and 0.53 for holes (root mean square), with the largest misses on wide gaps. Their differences between two substrates under one metal beat predicting none, though for electrons only narrowly without the gaps of over 5 eV, but those between two metals on one substrate didn't: they were 0.44 eV off against 0.38, though 70% of those measured at 0.2 eV or more had the right sign. The works were compared with those of 62 pairs, mostly from liquid drops on ceramics or glass and then raised by 28% (the median by which the solid metals' calculated surface energies exceed their liquids' measured surface tensions), and were 0.76 J/m² too high on average, most of all on nitrides, SiC and diamond, and their differences were worse than predicting none (1.04 against 0.54 J/m²). The dipole is unchecked. Where two metals' barriers were calculated to differ by 0.65 eV or more, the measured difference was typically a third of that, so a ranking of metals is the calculation's, and may not hold in real contacts. The 25 electron barriers that were calculated at 0.6 eV or less, with 1.5 eV or more for holes, were 0.5 eV too low on average. About a fifth of the library was added after this comparison: most of its magnets, ordered alloys and semimetals, every crystal of over 24 atoms, and those with Pr, Nd or a noble gas. Eleven electron barriers with those metals, seven of them Cr's, were then 0.77 eV off, or 0.43 without Cr on BN, which was 2.2 eV too low. Three more were stopped unfinished.", "properties": {"electron barrier": {"bar": "missed, with an error in a change of substrate of 0.63 eV, against a bar of 0.40 and 1.31 for predicting no change", "least_change_taken_as_resolved": "0.65 eV"}, "hole barrier": {"bar": "missed, with an error in a change of substrate of 0.80 eV, against a bar of 0.40 and 1.71 for predicting no change", "least_change_taken_as_resolved": "0.8 eV"}}, "failed": {"a barrier's change between two metals on one substrate": "an error of 0.44 eV, against a bar of 0.40 and 0.38 for predicting no change", "work of separation": "an error in a change of 1.04 J/m², against a bar of 0.45 and 0.54 for predicting no change"}}, "known_limit": "Against measurements of liquid metals on crystals with a gap, this method's works of separation did worse than predicting no change. They are those of ideal, clean faces, and can be many times the measured ones, above all on diamond, SiC and nitrides.", "warnings": ["Nothing tests how far the two crystals would react in time, or whether this interface could be grown. Other faces, endings or oxygen contents can give very different values."], "caution": "Some of these results are doubtful; see the notes after them.", "substrate": {"formula": "Pd3P2S8", "space_group": "P-3m1", "lattice_lengths_A": [6.863, 6.863, 7.261], "face": "(0001)", "cells_in_the_ending": 1, "outer_planes_before_relaxing": "S, P at 1.9 Å, S₃ at 3.0 Å", "on_the_relaxed_bare_face": "each element's outermost atom lies at a depth of 0.0 Å for S, 1.9 Å for P and 4.3 Å for Pd", "hse06_gap_eV": 2.52, "r2scan_rvv10_gap_without_spin_orbit_coupling_eV": 1.69, "spin_orbit_coupling_included": true, "bare_ionisation_energy_eV": 7.01, "bare_electron_affinity_eV": 4.49}, "film": {"formula": "Mo3Ge", "space_group": "Pm-3n", "lattice_lengths_A": [4.932, 4.932, 4.932], "face": "(111)", "cells_in_the_ending": 1, "outer_planes_before_relaxing": "Mo₃, Ge at 0.7 Å, Mo₃ at 1.4 Å, Ge at 2.1 Å", "on_the_relaxed_bare_face": "each element's outermost atom lies at a depth of 0.0 Å for Mo and 0.6 Å for Ge", "note": "The lattice lengths are the unstrained crystal's, and the bare levels the strained film's.", "bare_work_function_eV": 4.1}, "fit": "1 cell of Mo₃Ge(111) on 1 of Pd₃P₂S₈(0001), with [01-1] along [11-20], in 40.8 Å² and 75 atoms; the film is strained by −1.6% and −1.6% in the plane and +1.4% along its normal", "values": {"electron_barrier_eV": 1.43, "hole_barrier_eV": 1.09, "work_of_separation_J_per_m2": 2.32, "shortest_distance_across_A": 2.32, "interface_dipole_eV": -1.83}, "standard_errors": {}, "definitions": {"electron_barrier_eV": "The substrate's conduction edge less the Fermi level.", "hole_barrier_eV": "The Fermi level less the substrate's valence edge.", "work_of_separation_J_per_m2": "The energy to part the interface into two relaxed slabs, with the film still strained.", "shortest_distance_across_A": "The shortest distance between an atom of the substrate and one of the film.", "interface_dipole_eV": "How far joining raises the film's levels against the substrate's, from where a common vacuum level puts them."}, "search": ["the learned potential PET-MAD, with D3's dispersion, relaxed 32 placings of 2 pairs of endings, and has a work of separation of 2.46 J/m² for this one", "Pd₃P₂S₈ ends, before relaxing and in one cell of its face, in S, P at 1.9 Å, S₃ at 3.0 Å", "Mo₃Ge ends, before relaxing and in one cell of its face, in Mo₃, Ge at 0.7 Å, Mo₃ at 1.4 Å, Ge at 2.1 Å"], "other_endings": ["in the same DFT with Mo₃Ge ending in Ge, Mo₃ at 0.7 Å, Ge at 1.4 Å, Mo₃ at 2.1 Å, which ranks 1.31 J/m² behind: electron barrier 0.47 eV, hole barrier 2.06 eV, dipole −0.43 eV and work of separation 1.06 J/m², with a bare work function of 4.53 eV for Mo₃Ge and Mo–S nearest across (its joined cell's furthest atom, of Mo, moved 0.12 Å)"], "bonding": "shortest distance across 2.32 Å (Mo–S, the film's atom first); contacts within 1.17 times their covalent radii and 0.7 Å of both atoms' shortest: Mo–S 22.1 per nm² at 2.32–2.65 Å", "structure": {"cell_A": [[6.863, 0.0, 0.0], [-3.432, 5.944, 0.0], [0.0, 0.0, 48.0]], "symbols": "S P S S S Pd Pd Pd S S S P S S P S S S Pd Pd Pd S S S P S S P S S S Pd Pd Pd S S S P S Ge Mo Mo Mo Ge Mo Mo Mo Ge Mo Mo Mo Ge Mo Mo Mo Ge Mo Mo Mo Ge Mo Mo Mo Ge Mo Mo Mo Ge Mo Mo Mo Ge Mo Mo Mo", "substrate_atoms": 39, "positions_from_the_learned_potential_A": [[3.43, 1.98, 6.57], [3.43, 1.99, 8.46], [3.43, 3.82, 9.53], [1.84, 1.07, 9.53], [5.02, 1.07, 9.53], [-1.71, 2.98, 10.89], [1.71, 2.98, 10.88], [3.43, 0.0, 10.89], [0.0, 2.13, 12.24], [1.58, 4.88, 12.24], [-1.59, 4.88, 12.24], [-0.0, 3.96, 13.3], [3.43, 1.98, 13.82], [-0.0, 3.96, 15.21], [3.43, 1.98, 15.73], [3.43, 3.81, 16.78], [1.85, 1.07, 16.78], [5.02, 1.07, 16.78], [5.15, 2.97, 18.15], [1.72, 2.97, 18.15], [3.43, 0.0, 18.15], [-0.0, 2.13, 19.51], [1.59, 4.88, 19.51], [-1.59, 4.88, 19.51], [-0.0, 3.96, 20.56], [3.43, 1.98, 21.09], [-0.0, 3.96, 22.47], [3.43, 1.98, 22.99], [3.36, 3.85, 23.99], [1.96, 1.09, 24.28], [5.17, 1.17, 23.82], [5.08, 3.04, 25.31], [1.84, 3.1, 25.59], [3.83, 0.1, 25.45], [-0.15, 2.8, 26.98], [2.24, 5.16, 26.59], [1.24, 0.22, 27.56], [-1.02, 4.74, 26.48], [0.47, 5.1, 29.09], [0.41, 5.0, 41.43], [-1.35, 2.93, 40.71], [3.1, 4.5, 40.71], [2.95, 1.64, 40.71], [0.42, 1.04, 40.11], [-1.31, 4.95, 39.42], [1.33, 3.54, 39.41], [4.66, 0.59, 39.42], [3.85, 3.03, 38.58], [2.12, 1.04, 37.94], [-0.44, 2.52, 37.93], [3.0, 5.51, 37.93], [0.42, 5.01, 37.24], [2.12, 3.02, 36.51], [4.72, 1.53, 36.51], [-2.16, 4.53, 36.51], [0.42, 1.04, 35.79], [2.13, 5.0, 35.07], [2.99, 0.55, 35.06], [-0.44, 3.52, 35.07], [3.85, 3.04, 34.37], [5.56, 1.05, 33.64], [-2.16, 5.49, 33.62], [1.28, 2.53, 33.63], [0.42, 5.01, 32.9], [-1.31, 3.02, 32.2], [2.97, 4.5, 32.19], [3.02, 1.56, 32.24], [0.42, 1.01, 31.51], [-1.33, 5.07, 30.79], [1.18, 3.45, 30.75], [4.79, 0.57, 30.79], [3.85, 3.11, 30.01], [2.11, 1.22, 29.47], [-0.53, 2.23, 29.34], [2.96, 5.4, 29.01]], "relaxed_positions_A": [[3.43, 1.98, 6.57], [3.43, 1.99, 8.46], [3.43, 3.82, 9.53], [1.84, 1.07, 9.53], [5.02, 1.07, 9.53], [-1.71, 2.98, 10.89], [1.71, 2.98, 10.88], [3.43, 0.0, 10.89], [0.0, 2.13, 12.24], [1.58, 4.88, 12.24], [-1.59, 4.88, 12.24], [0.0, 3.96, 13.3], [3.43, 1.98, 13.82], [0.0, 3.96, 15.21], [3.43, 1.98, 15.73], [3.43, 3.81, 16.78], [1.85, 1.07, 16.78], [5.02, 1.07, 16.78], [5.15, 2.97, 18.15], [1.72, 2.97, 18.15], [3.43, 0.0, 18.15], [0.0, 2.13, 19.51], [1.59, 4.88, 19.51], [-1.59, 4.88, 19.51], [0.0, 3.96, 20.56], [3.43, 1.98, 21.09], [0.0, 3.96, 22.47], [3.43, 1.98, 22.99], [3.37, 3.86, 23.99], [1.96, 1.09, 24.26], [5.17, 1.17, 23.84], [5.07, 3.05, 25.34], [1.87, 3.1, 25.59], [3.8, 0.1, 25.46], [-0.13, 2.82, 26.99], [2.27, 5.18, 26.55], [1.21, 0.29, 27.59], [-1.05, 4.75, 26.53], [0.48, 5.16, 29.1], [0.44, 5.0, 41.52], [-1.33, 2.93, 40.79], [3.12, 4.49, 40.79], [2.97, 1.64, 40.79], [0.44, 1.04, 40.19], [-1.29, 4.94, 39.5], [1.36, 3.54, 39.5], [4.69, 0.59, 39.5], [3.87, 3.02, 38.67], [2.14, 1.04, 38.02], [-0.41, 2.51, 38.02], [3.02, 5.51, 38.02], [0.44, 5.0, 37.33], [2.14, 3.01, 36.6], [4.74, 1.53, 36.6], [-2.13, 4.52, 36.6], [0.44, 1.04, 35.87], [2.16, 5.0, 35.15], [3.01, 0.54, 35.15], [-0.42, 3.52, 35.15], [3.87, 3.04, 34.45], [5.59, 1.05, 33.74], [-2.13, 5.49, 33.71], [1.29, 2.53, 33.71], [0.44, 5.01, 32.98], [-1.3, 3.01, 32.29], [2.99, 4.5, 32.24], [3.07, 1.58, 32.32], [0.46, 1.02, 31.59], [-1.3, 5.05, 30.87], [1.2, 3.45, 30.77], [4.81, 0.54, 30.87], [3.88, 3.08, 30.05], [2.16, 1.16, 29.53], [-0.5, 2.2, 29.36], [2.98, 5.44, 29.08]], "largest_force_eV_per_A": 0.073}, "notes_on_the_results": {"warnings": ["The joined cell has rearranged, moving an atom of P in Pd₃P₂S₈ by 1.8 Å, and another search could end elsewhere.", "The crystals have begun to react or mix, and the values include that. These atoms have lost at least half of their shortest bonds to their own crystal, and are bonded to the other: 1 S of Pd₃P₂S₈ (from Pd to Mo) and 1 S of Pd₃P₂S₈ (from P to Mo)."]}, "run_times": ["structure search with the learned potential PET-MAD and D3 (75 atoms): 230 s on 16 vCPUs (Intel Xeon).", "r²SCAN+rVV10 potentials and edges of a bulk crystal in our DFT code (13 atoms): 12 s on 16 vCPUs (Intel Xeon).", "HSE06 band edges of a bulk crystal in our DFT code (13 atoms): 12 s on 16 vCPUs (AMD EPYC).", "r²SCAN+rVV10 relaxation of a slab in our DFT code, 5 runs (36 to 75 atoms): 71 to 307 s each on 16 vCPUs (AMD EPYC, Intel Xeon).", "r²SCAN+rVV10 single point of a slab in our DFT code, 5 runs (36 to 75 atoms): 42 to 285 s each on 16 vCPUs (AMD EPYC, Intel Xeon)."]}